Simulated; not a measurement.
{"film": "amorphous Ga–Zn oxide (Ga:Zn = 1:5)", "defect": "an added N₂ molecule", "series": "N₂ molecules in amorphous Ga–Zn oxide (Ga:Zn = 1:5), from site to site", "method": "Plane-wave PAW DFT in our DFT code, at the one k-point (¼, ¼, ¼) and at the film's own fixed lattice. r²SCAN found the structures, with the middle of a smooth cutoff at 330 eV in the searches and then at 540 eV. HSE06, DD-PBE0 and HISS are single points at those structures, at 510 eV. DD-PBE0 has 1/ε∞ = 0.288 of exact exchange, by the film's calculated ε∞, and HISS is a double range-separated hybrid. An even number of electrons was relaxed without spin, and then tested for a lower magnetic state in r²SCAN, but not in the hybrids. \"HSE06, relaxed\" is no single point, but has each structure converged again in HSE06. At each charge DFT relaxed starting structures about the site. Where a first round of those gave a form of the wanted sort, with an even number of electrons, a learned potential proposed more. The lowest form of that sort was taken, which needn't be the lowest in the cell. Where hops were searched, it then settled, step by step, into any lower minimum that it reaches with its charge kept, either over less than 0.2 eV or, if that minimum is no hop away, by a way no higher than its lowest hop. The film wasn't annealed about it. Only whole, neutral N₂ was searched. The first starts lay within about 3.5 Å of the chosen O, and were followed wherever they relaxed to. No dispersion correction was added, which would lower a molecule's energy in the film. Its turning and rattling are treated as harmonic vibrations, which is crude in a wide void. A hop moves the defect by over 1.5 Å, or changes which anions are bonded to each other. It keeps its charge all the way, and in r²SCAN has a barrier back of at least 0.15 eV. Ways on which the charge leaves for a band weren't aimed at, and don't count. A hop may only cross the void that it's in, and leaving that can take several times as much, so the lowest doesn't show how mobile it is. It starts beside its cell's widest void, so the barriers to leaving that are probably higher than those between narrower places. A hop's barrier is r²SCAN's highest saddle over the start, with no zero-point energy or correction for images. Where it has several, those within 0.1 eV of that one were tested too, and some lower ones, as where its prefactor is large. Its rate adds the waiting time over any of them that lengthens the wait by a quarter or more in some method. An untested one may still be the slowest. A rate is along that one way, and counts no time in any minimum but the start. A hop's end may fall further. A single hop may be undone, so these aren't the activation energies of diffusion. Climbing-image nudged elastic bands (NEBs) ran towards the likeliest neighbouring minima. A saddle was sought at each hump, and any that converged was relaxed down both sides, until saddles, or NEBs with no hump, joined the two ends, or a few rounds had run. The lowest hops found are given, with each sort of end in turn. Rates are from harmonic transition-state theory with quantum modes and no thermal expansion, times Skodje and Truhlar's tunnelling factor for a parabolic barrier. A prefactor is one saddle's rate divided by exp(−barrier/kT), so it includes the zero-point energy, which the barrier leaves out. Every method's rate has r²SCAN's prefactor, in which any other mode within 15 cm⁻¹ of zero counts as 15. The modes are the whole cell's, at the lower cutoff. Structures and charges are r²SCAN's. A way that was still unjoined after a few rounds of NEBs was dropped, unless those put it under every joined hop, in which case more were run. In, Ga and Zn count as bonded to O, F or N within 2.65, 2.35 and 2.5 Å, and to Cl within 0.35 more. Two anions are bonded within 2.1 Å, or 2.3 with Cl. A metal's count of O leaves out an added O₂. Its bond to O is broken or made if it passes that length by 0.15 Å on both sides.", "film's_making": "The film is modelled by 7 cubic, periodic and stoichiometric cells of 150 atoms, with no surface and no hydrogen of their own. A learned potential cooled each from a melt, at 30 K/ps from 1,900 to 700 K, at no pressure. Most compositions were cooled more slowly, but those like this one then tend to crystallise. 1 more of this film's cells was dropped for beginning to crystallise. r²SCAN relaxed the cells to zero pressure, though a cube keeps a shear stress of about 1 GPa, and aged them: it put a vacancy (neutral, and +2) or a proton at each O, or a hydride beside each metal atom, relaxed, undid that and relaxed again, and kept any form that was over 0.04 eV lower with no O–O or metal–metal bond. A wider search can still find lower ones. A sputtered or ALD film isn't made so, and its structure may differ.", "known_errors": "At 14 sites of seven such defects in two compositions, r²SCAN's search was repeated with about twice the starts and paths. Two, of F and Cl in an O's place, found lower starts and hadn't ended. Of the others' 14 lowest barriers, eight stayed within 0.05 eV, and six fell, by 3 to 23%, so a lower hop is often missed. Converged again in cells four times as large, in r²SCAN at the lower cutoff, 13 barriers moved by 0.06 eV (root mean square; 4% of their mean), and one of them by about 20%. Another, which moves 26 atoms, didn't converge there. At the same structures, 94 r²SCAN barriers, none of them O₂'s, differed in VASP by 0.05 eV (root mean square; 4% of their mean), and the oxide ion's by 9%. Against the RPA at the same structures, 131 barriers of F, Cl, N₂ and the oxide ion differed by 8% in r²SCAN, 4% in HSE06, 5% in DD-PBE0 and 14% in HISS (root mean squares, over their mean of 1.3 eV). These defects' prefactors weren't tested, and nor was the harmonic approximation.", "lab_check": "We know of no measured barrier or rate that is surely this defect's, so these values are unchecked.", "cell": {"atoms": "Ga12 Zn60 O78", "side_Å": 12.46, "film's_density_g/cm³": 5.27}, "site": "cell 4, site 113, an O that was chosen beside its cell's widest void", "charges": [{"charge": "0", "start": {"it_is": "an N₂ molecule", "bonds": ["N–N at 1.096 Å"], "its_anions": [{"atom": "N", "its_metals_(and_how_many_O_each_has)": "none", "Bader_charge_e": 0.0}, {"atom": "N", "its_metals_(and_how_many_O_each_has)": "Zn at 2.39 Å (3 O)", "Bader_charge_e": -0.08}]}, "search": "12 relaxations at neighbouring places, 6 NEBs and 5 saddles, some of which may be the same", "hops": [{"hop": "N₂ moves to another place", "its_move_Å": 4.29, "saddles_on_the_way": 1, "film's_change": {"furthest_move": "N by 4.44 Å", "move_over_0.5_Å": "2 N and 1 Zn", "bonds_broken": "1 Zn–O", "bonds_made": "1 Zn–O"}, "saddle": {"its_unstable_mode_moves_most": "N", "bonds": ["N–N at 1.098 Å"], "its_anions": [{"atom": "N", "its_metals_(and_how_many_O_each_has)": "none", "Bader_charge_e": -0.02}, {"atom": "N", "its_metals_(and_how_many_O_each_has)": "none", "Bader_charge_e": -0.06}], "atoms_within_3.5_Å_of_the_moving_N_xyz": "N 0.00 0.00 0.00; N 0.63 -0.38 -0.81; Zn -1.08 1.74 -1.45; O -2.10 0.19 -1.56; O 0.85 -2.58 0.43; Zn 1.98 -1.25 1.51; O 2.68 0.38 0.80; O 0.74 2.28 -1.67; Zn 2.24 1.83 -0.47; Zn -2.83 -0.82 -0.10; O -1.88 -2.35 0.61; Zn -0.72 -2.92 -0.85; Zn -0.37 -2.82 2.01", "imaginary_wavenumber_cm⁻¹": 89}, "end": {"it_is": "an N₂ molecule", "bonds": ["N–N at 1.097 Å"], "its_anions": [{"atom": "N", "its_metals_(and_how_many_O_each_has)": "none", "Bader_charge_e": -0.07}, {"atom": "N", "its_metals_(and_how_many_O_each_has)": "none", "Bader_charge_e": -0.04}]}, "end_over_the_start_eV": {"r²SCAN": 0.41, "HSE06": 0.46, "DD-PBE0": 0.47, "HISS": 0.52, "HSE06, relaxed": 0.46}, "barrier_eV": {"r²SCAN": 1.05, "HSE06": 1.09, "DD-PBE0": 1.1, "HISS": 1.16, "HSE06, relaxed": 1.09}, "barrier's_range_across_methods": {"eV": 0.11, "percent_of_their_mean": 10}, "zero-point_change_eV": -0.02, "rates": {"100 °C": {"prefactor_THz": 1.2, "log10_of_the_rate_per_second": {"r²SCAN": -2.0, "HSE06": -2.6, "DD-PBE0": -2.7, "HISS": -3.6, "HSE06, relaxed": -2.7}, "range_in_decades": 1.5}, "250 °C": {"prefactor_THz": 1.2, "log10_of_the_rate_per_second": {"r²SCAN": 2.0, "HSE06": 1.6, "DD-PBE0": 1.5, "HISS": 0.9, "HSE06, relaxed": 1.5}, "range_in_decades": 1.1}, "400 °C": {"prefactor_THz": 1.1, "log10_of_the_rate_per_second": {"r²SCAN": 4.2, "HSE06": 3.9, "DD-PBE0": 3.8, "HISS": 3.4, "HSE06, relaxed": 3.9}, "range_in_decades": 0.9}}}], "barriers_of_the_other_hops_that_were_found,_in_r²SCAN_at_the_lower_cutoff_eV": [2.16]}], "note_on_the_runs": "A run of rough relaxations has up to four, with the time of all and the steps of the longest.", "run_times": ["rough r²SCAN relaxations of a search, in our DFT code, 3 runs (152 atoms): 818 to 1,011 s each on 4 vCPUs (Intel Xeon).", "rough r²SCAN bands, with their saddles and descents, in our DFT code, 6 runs (152 atoms): 702 to 3,481 s each on 4 vCPUs (AMD EPYC, AMD EPYC 9755, Intel Xeon).", "r²SCAN saddle search and single point, in our DFT code (152 atoms): 225 s on 8 vCPUs (AMD EPYC).", "single points in HSE06, DD-PBE0, HISS, with the search for lower states, in our DFT code, 2 runs (152 atoms): 36 to 54 s each on one H100.", "HSE06 saddle search and single point, in our DFT code (152 atoms): 29 s on one H100.", "r²SCAN relaxation and single point, in our DFT code (152 atoms): 189 s on 8 vCPUs (AMD EPYC).", "HSE06 relaxation and single point, in our DFT code (152 atoms): 24 s on one H100.", "the whole cell's rough r²SCAN force constants, by finite differences, in our DFT code, 2 runs (152 atoms): 145 to 167 s each on one H100."]}